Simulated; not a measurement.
{"material": "Fm-3m LaMg₃(110) on Cmc2₁ Rb₂Se₃(010)", "family": "metals on semiconductors and insulators", "design": {"substrate": "Rb2Se3", "film": "LaMg3", "fit": 1}, "method": "Our DFT code. r²SCAN+rVV10 with PAW at 480 eV and a dipole correction, on two stoichiometric slabs that meet at one interface, in vacuum. A metal's slab is about 12 Å thick, and another's about 18 to 22 Å, or less in the densest crystals. The learned potential PET-MAD, with D3, thins the strained film, relaxes each slab's far face, and searches the placings of a few stored endings. It moves a magnetic metal, and some other magnets, only as a whole, and those thin as a usual metal does. For up to three pairs of endings, DFT then relaxes up to 6 Å on each side of the interface, with the rest of the film rigid, and the same atoms of each slab alone. The values are those of the pair with the highest work of separation less the cost of its two cuts, which is the potential's less what the bare slabs gain in DFT. Band edges are the unstrained bulk crystals' in HSE06, plus spin–orbit shifts from r²SCAN in VASP where an element is as heavy as Cu (in a magnet, only with Se, Br, Te or I). They are lined up by the atoms' potentials in each slab's middle, and followed to the interface along any field there. Where a metal's carriers enter r²SCAN's own bands, they are read just behind the relaxed atoms. The crystals were relaxed once beforehand in VASP's r²SCAN+rVV10, and PET-MAD ranked their faces.", "check_against_measurements": {"summary": "The barriers were compared with published measurements on 249 pairs, whatever face was measured and with a pair's two barriers related by its measured gap, and were 0.45 eV off for electrons and 0.53 for holes (root mean square), with the largest misses on wide gaps. Their differences between two substrates under one metal beat predicting none, though for electrons only narrowly without the gaps of over 5 eV, but those between two metals on one substrate didn't: they were 0.44 eV off against 0.38, though 70% of those measured at 0.2 eV or more had the right sign. The works were compared with those of 62 pairs, mostly from liquid drops on ceramics or glass and then raised by 28% (the median by which the solid metals' calculated surface energies exceed their liquids' measured surface tensions), and were 0.76 J/m² too high on average, most of all on nitrides, SiC and diamond, and their differences were worse than predicting none (1.04 against 0.54 J/m²). The dipole is unchecked. Where two metals' barriers were calculated to differ by 0.65 eV or more, the measured difference was typically a third of that, so a ranking of metals is the calculation's, and may not hold in real contacts. The 25 electron barriers that were calculated at 0.6 eV or less, with 1.5 eV or more for holes, were 0.5 eV too low on average. About a fifth of the library was added after this comparison: most of its magnets, ordered alloys and semimetals, every crystal of over 24 atoms, and those with Pr, Nd or a noble gas. Eleven electron barriers with those metals, seven of them Cr's, were then 0.77 eV off, or 0.43 without Cr on BN, which was 2.2 eV too low. Three more were stopped unfinished.", "properties": {"electron barrier": {"bar": "missed, with an error in a change of substrate of 0.63 eV, against a bar of 0.40 and 1.31 for predicting no change", "least_change_taken_as_resolved": "0.65 eV"}, "hole barrier": {"bar": "missed, with an error in a change of substrate of 0.80 eV, against a bar of 0.40 and 1.71 for predicting no change", "least_change_taken_as_resolved": "0.8 eV"}}, "failed": {"a barrier's change between two metals on one substrate": "an error of 0.44 eV, against a bar of 0.40 and 0.38 for predicting no change", "work of separation": "an error in a change of 1.04 J/m², against a bar of 0.45 and 0.54 for predicting no change"}}, "known_limit": "Against measurements of liquid metals on crystals with a gap, this method's works of separation did worse than predicting no change. They are those of ideal, clean faces, and can be many times the measured ones, above all on diamond, SiC and nitrides.", "no_result": "In the learned potential PET-MAD the two crystals' atoms mix at once, so the search found no abrupt interface.", "run_times": ["HSE06 band edges of a bulk crystal in our DFT code (10 atoms): 28 s on 16 vCPUs (AMD EPYC).", "r²SCAN+rVV10 potentials and edges of a bulk crystal in our DFT code (10 atoms): 10 s on 16 vCPUs (AMD EPYC)."]}